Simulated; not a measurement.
{"property": "the energy of A steps against B steps, from triangular islands", "crystal": "fcc Cu", "terrace": "(111)", "island_atoms": 15, "series": ["Triangular islands of Cu on Cu(111), by the island's size", "Triangular islands of 15 atoms on their own metals' close-packed faces, by the metal"], "method": "Plane-wave PAW DFT in VASP 6.6.1, in r²SCAN+rVV10, PBEsol and RPBE, with the dataset Cu (made for PBE), a cutoff of 400 eV and 0.3 eV of first-order Methfessel–Paxton smearing, from which the energies are extrapolated to none. In rVV10, b is 11.95. PBEsol relaxed the atoms, keeping their symmetry, until no force passed 0.011 eV/Å, with rough real-space projectors and 4 k-points in the whole zone. Each method's energy is a single point on that structure, stretched to the method's own bulk lattice, on 9 k-points in PBEsol and as dense a mesh in the others. The runs have no spin. There is no spin–orbit, zero-point or thermal term. No reconstruction was tried, though some real faces and edges have one. Each island lies on a 6×6 slab of 4 layers, whose lower half is held (159 atoms in all). The single points have a dipole correction.", "definitions": "Two equilateral islands of 15 Cu atoms, one layer high and on the crystal's own sites, point opposite ways. One has only A steps, with square microfacets, and the other only B steps, with triangular ones. A positive difference favours B steps. It includes the corners' difference and the islands' interaction with their periodic images, so it only approaches that of long steps. The outline is taken as that of a triangle with the island's area, 16.4 atomic lengths, where an atomic length is the distance between the terrace's nearest neighbours.", "known_errors": "It hasn't been checked against measurements. The slab's thickness and the cell's width weren't varied, so their errors are unknown.", "A_island's_energy_minus_the_B_island's_meV": {"r²SCAN+rVV10": 130, "PBEsol": 108, "RPBE": 82}, "that_for_each_atomic_length_of_outline_meV": {"r²SCAN+rVV10": 7.9, "PBEsol": 6.6, "RPBE": 5.0}, "agreement": "The methods agree on its sign, and their range is 46% of their mean.", "change_in_PBEsol's_difference_on_the_relaxation's_coarser_k_mesh_and_projectors": "+2 meV (2%)", "in_PBEsol": {"atomic_length_ang": 2.524, "A island": {"fall_by_relaxation_eV": 0.36, "mean_bond_within_the_island_ang": 2.468, "mean_height_above_the_clean_terrace_ang": 1.97, "work_function_eV": 4.54, "island's_atoms_ang": ["Cu 1.16 0.67 13.56", "Cu -0.08 -1.46 13.60", "Cu -1.33 -3.61 13.60", "Cu -2.56 -5.76 13.60", "Cu -3.79 -7.90 13.56", "Cu -1.30 0.66 13.60", "Cu -2.55 -1.47 13.66", "Cu -3.79 -3.62 13.66", "Cu -5.01 -5.76 13.60", "Cu -3.79 0.65 13.60", "Cu -5.03 -1.47 13.66", "Cu -6.25 -3.61 13.60", "Cu -6.27 0.66 13.60", "Cu -7.49 -1.46 13.60", "Cu -8.73 0.67 13.56"]}, "B island": {"fall_by_relaxation_eV": 0.35, "mean_bond_within_the_island_ang": 2.473, "mean_height_above_the_clean_terrace_ang": 1.96, "work_function_eV": 4.51, "island's_atoms_ang": ["Cu 1.37 0.79 13.54", "Cu 2.59 2.92 13.59", "Cu 3.83 5.07 13.60", "Cu 5.08 7.22 13.59", "Cu 6.31 9.35 13.54", "Cu 3.83 0.79 13.59", "Cu 5.07 2.93 13.66", "Cu 6.31 5.08 13.66", "Cu 7.54 7.22 13.59", "Cu 6.31 0.78 13.60", "Cu 7.55 2.93 13.66", "Cu 8.79 5.07 13.60", "Cu 8.79 0.79 13.59", "Cu 10.03 2.92 13.59", "Cu 11.25 0.79 13.54"]}}, "bulk_lattices_ang": {"r²SCAN+rVV10": {"a": 3.571}, "PBEsol": {"a": 3.57}, "RPBE": {"a": 3.677}}, "run_times": ["r²SCAN+rVV10 fit of a bulk lattice, in VASP (1 atoms): 269 s on 16 vCPUs (AMD EPYC).", "PBEsol fit of a bulk lattice, in VASP (1 atoms): 50 s on 16 vCPUs (AMD EPYC).", "RPBE fit of a bulk lattice, in VASP (1 atoms): 55 s on 16 vCPUs (AMD EPYC).", "PBEsol relaxation of a slab, in VASP (4 atoms): 23 s on 16 vCPUs (Intel Xeon).", "PBEsol relaxation of a slab, in VASP, 2 runs (159 atoms): 4,330 to 5,340 s each on 32 vCPUs (AMD EPYC).", "r²SCAN+rVV10 single point of a slab, in VASP, 2 runs (159 atoms): 5,496 to 8,131 s each on 32 vCPUs (AMD EPYC).", "PBEsol single point of a slab, in VASP, 2 runs (159 atoms): 3,907 to 4,138 s each on 32 vCPUs (AMD EPYC).", "RPBE single point of a slab, in VASP, 2 runs (159 atoms): 4,814 to 5,211 s each on 32 vCPUs (AMD EPYC)."]}